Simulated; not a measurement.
{"material": "Fm-3m Rb₂PtCl₆(110) on F-43m BN(110)", "family": "junctions of semiconductors and insulators", "design": {"substrate": "BN F-43m", "film": "Rb2PtCl6", "fit": 1}, "method": "One abrupt interface between two stoichiometric slabs in vacuum, at 0 K, with the film strained to the substrate. Indices are on the axes of each space group's standard setting. Each crystal was relaxed beforehand in r²SCAN+rVV10 in VASP. The learned potential PET-MAD ranked its faces and endings, and with D3 chose the arrangement, and but for magnetic metals and some other magnets set the film's thinning and inner displacements and each slab's far face, which DFT holds as they are. r²SCAN+rVV10 in our DFT code (PAW, 480 eV, dipole correction) relaxed up to 6 Å on each side of the interface, and the same atoms of each slab alone, for up to three pairs of endings. The values are those of the pair with the highest work of separation less the cost of its two cuts, which is the potential's less what the bare slabs gain in DFT. Band edges are those of the unstrained bulk crystals in HSE06, plus any spin–orbit shift from r²SCAN in VASP, lined up by the atoms' potentials in each slab's middle, and followed to the interface along any field there.", "check_against_measurements": {"summary": "The valence offsets were compared with published measurements on 103 pairs, whatever face was measured, and the conduction offsets on 40, many of them derived from measured gaps. They were 0.91 and 0.93 eV off (root mean square). Half of the valence offsets were within 0.38 eV, but 19 missed by over 1 eV, and the worst by 3.9 eV. Sorted afterwards, those with a face that is said to be made neutral by a partly filled plane, or with a warning of a field, did no better than predicting no change, and those with a gap of over 6 eV were about 1.2 eV off. The work and the dipole are unchecked. About a fifth of the library was added after this comparison: most of its magnets, ordered alloys and semimetals, every crystal of over 24 atoms, and those with Pr, Nd or a noble gas.", "properties": {"valence offset": {"bar": "missed, with a mean error in a change of 0.92 eV, against a bar of 0.35 and 1.76 for predicting no change", "least_change_taken_as_resolved": "0.95 eV"}, "conduction offset": {"bar": "missed, with a mean error in a change of 0.70 eV, against a bar of 0.35 and 1.42 for predicting no change", "least_change_taken_as_resolved": "0.95 eV"}}}, "known_limit": "Our DFT code often warns that a k-mesh, which is shifted off Γ, lacks the crystal's symmetry. For 107 bulk crystals with that warning, the HSE06 gaps were within 0.1 eV of VASP's. Its effect on the slabs is untested.", "warnings": ["Nothing tests how far the two crystals would react in time, or whether this interface could be grown. Other faces, endings or oxygen contents can give very different values."], "caution": "Some of these results are doubtful; see the notes after them.", "substrate": {"formula": "BN", "space_group": "F-43m", "lattice_lengths_A": [3.611, 3.611, 3.611], "face": "(110)", "cells_in_the_ending": 1, "outer_planes_before_relaxing": "BN, BN at 1.3 Å, BN at 2.6 Å", "on_the_relaxed_bare_face": "each element's outermost atom lies at a depth of 0.0 Å for N and 0.2 Å for B", "hse06_gap_eV": 5.79, "r2scan_rvv10_gap_without_spin_orbit_coupling_eV": 4.96, "spin_orbit_coupling_included": false, "bare_ionisation_energy_eV": 7.94, "bare_electron_affinity_eV": 2.15}, "film": {"formula": "Rb2PtCl6", "space_group": "Fm-3m", "lattice_lengths_A": [9.836, 9.836, 9.836], "face": "(110)", "cells_in_the_ending": 1, "outer_planes_before_relaxing": "Cl₂, Rb₂PtCl₂ at 1.6 Å (the cut goes through a plane of Cl₄, and leaves it partly filled, with Cl₂)", "on_the_relaxed_bare_face": "each element's outermost atom lies at a depth of 0.0 Å for Cl, 1.6 Å for Pt and 1.7 Å for Rb", "note": "The lattice lengths are the unstrained crystal's, and the bare levels the strained film's.", "hse06_gap_eV": 3.02, "r2scan_rvv10_gap_without_spin_orbit_coupling_eV": 2.03, "spin_orbit_coupling_included": true, "bare_ionisation_energy_eV": 7.9, "bare_electron_affinity_eV": 4.88}, "fit": "1 cell of Rb₂PtCl₆(110) on 8 of BN(110), with [1-10] along [001], in 73.7 Å² and 230 atoms; the film is strained by +3.8% and +3.8% in the plane and −1.8% along its normal", "values": {"valence_offset_eV": -0.49, "conduction_offset_eV": -3.27, "work_of_separation_J_per_m2": 0.26, "shortest_distance_across_A": 2.19, "interface_dipole_eV": -0.53, "alignment": "staggered (type II), with the lower conduction edge in Rb₂PtCl₆ and the higher valence edge in BN"}, "standard_errors": {}, "definitions": {"valence_offset_eV": "The film's valence edge less the substrate's.", "conduction_offset_eV": "The film's conduction edge less the substrate's.", "work_of_separation_J_per_m2": "The energy to part the interface into two relaxed slabs, with the film still strained.", "shortest_distance_across_A": "The shortest distance between an atom of the substrate and one of the film.", "interface_dipole_eV": "How far joining raises the film's levels against the substrate's, from where a common vacuum level puts them."}, "search": ["the learned potential PET-MAD, with D3's dispersion, relaxed 32 placings, and has a work of separation of 0.33 J/m² for this one", "BN ends, before relaxing and in one cell of its face, in BN, BN at 1.3 Å, BN at 2.6 Å", "Rb₂PtCl₆ ends, before relaxing and in one cell of its face, in Cl₂, Rb₂PtCl₂ at 1.6 Å (the cut goes through a plane of Cl₄, and leaves it partly filled, with Cl₂)"], "other_endings": [], "bonding": "shortest distance across 2.19 Å (Cl–B, the film's atom first); contacts within 1.17 times their covalent radii and 0.7 Å of both atoms' shortest: none", "structure": {"cell_A": [[0.0, 7.221, 0.0], [-10.212, 0.0, 0.0], [0.0, 0.0, 48.0]], "symbols": "B N B N B N B N B N B N B N B N B N B N B N B N B N B N B N B N B N B N B N B N B N B N B N B N B N B N B N B N B N B N B N B N B N B N B N B N B N B N B N B N B N B N B N B N B N B N B N B N B N B N B N B N B N B N B N B N B N B N B N B N B N B N B N B N B N B N B N B N B N B N B N B N B N B N B N B N B N B N B N B N B N B N B N B N B N B N B N B N Cl Cl Rb Rb Pt Cl Cl Cl Cl Cl Cl Rb Rb Pt Cl Cl Cl Cl Cl Cl Rb Rb Pt Cl Cl Cl Cl Cl Cl Rb Rb Pt Cl Cl Cl Cl Cl Cl Rb Rb Pt Cl Cl Cl Cl Cl Cl Rb Rb Pt Cl Cl Cl Cl", "substrate_atoms": 176, "positions_from_the_learned_potential_A": [[-7.66, 3.42, 6.9], [-6.38, 2.76, 6.68], [-6.38, 1.8, 7.9], [-7.66, 0.92, 7.92], [-7.66, 7.22, 9.25], [-6.38, 2.71, 9.23], [-6.38, 1.81, 10.5], [-7.66, 0.9, 10.5], [-7.66, 3.61, 11.77], [-6.38, 2.71, 11.77], [-6.38, 1.81, 13.05], [-7.66, 0.9, 13.05], [-7.66, 0.0, 14.33], [-6.38, 2.71, 14.33], [-6.38, 1.81, 15.6], [-7.66, 0.9, 15.6], [-7.66, 7.22, 16.87], [-6.38, 2.71, 16.87], [-6.39, 1.8, 18.19], [-7.66, 0.92, 18.17], [-7.66, 7.11, 19.3], [-6.37, 2.74, 19.38], [-7.66, 7.03, 6.9], [-6.38, 6.38, 6.68], [-6.38, 5.41, 7.9], [-7.66, 4.53, 7.92], [-7.66, 3.61, 9.25], [-6.38, 6.32, 9.23], [-6.38, 5.42, 10.5], [-7.66, 4.51, 10.5], [-7.66, 7.22, 11.77], [-6.38, 6.32, 11.77], [-6.38, 5.42, 13.05], [-7.66, 4.51, 13.05], [-7.66, 3.61, 14.33], [-6.38, 6.32, 14.33], [-6.38, 5.42, 15.6], [-7.66, 4.51, 15.6], [-7.66, 3.61, 16.88], [-6.39, 6.32, 16.87], [-6.39, 5.41, 18.2], [-7.66, 4.53, 18.18], [-7.66, 3.49, 19.4], [-6.38, 6.38, 19.4], [-5.11, 3.42, 6.9], [-3.83, 2.76, 6.68], [-3.83, 1.8, 7.9], [-5.11, 0.92, 7.92], [-5.11, 7.22, 9.25], [-3.83, 2.71, 9.23], [-3.83, 1.81, 10.5], [-5.11, 0.9, 10.5], [-5.11, 3.61, 11.77], [-3.83, 2.71, 11.77], [-3.83, 1.81, 13.05], [-5.11, 0.9, 13.05], [-5.11, 0.0, 14.33], [-3.83, 2.71, 14.33], [-3.83, 1.81, 15.6], [-5.11, 0.9, 15.6], [-5.11, 7.21, 16.85], [-3.83, 2.7, 16.87], [-3.83, 1.79, 18.18], [-5.1, 0.92, 18.16], [-5.11, 7.04, 19.18], [-3.83, 2.75, 19.41], [-5.11, 7.03, 6.9], [-3.83, 6.38, 6.68], [-3.83, 5.41, 7.9], [-5.11, 4.53, 7.92], [-5.11, 3.61, 9.25], [-3.83, 6.32, 9.23], [-3.83, 5.42, 10.5], [-5.11, 4.51, 10.5], [-5.11, 7.22, 11.77], [-3.83, 6.32, 11.77], [-3.83, 5.42, 13.05], [-5.11, 4.51, 13.05], [-5.11, 3.61, 14.33], [-3.83, 6.32, 14.33], [-3.83, 5.42, 15.6], [-5.11, 4.51, 15.6], [-5.11, 3.61, 16.86], [-3.83, 6.31, 16.88], [-3.83, 5.4, 18.19], [-5.1, 4.53, 18.18], [-5.11, 3.4, 19.2], [-3.83, 6.38, 19.43], [-2.55, 3.42, 6.9], [-1.28, 2.76, 6.68], [-1.28, 1.8, 7.9], [-2.55, 0.92, 7.92], [-2.55, 7.22, 9.25], [-1.28, 2.71, 9.23], [-1.28, 1.81, 10.5], [-2.55, 0.9, 10.5], [-2.55, 3.61, 11.77], [-1.28, 2.71, 11.77], [-1.28, 1.81, 13.05], [-2.55, 0.9, 13.05], [-2.55, 0.0, 14.33], [-1.28, 2.71, 14.33], [-1.28, 1.81, 15.6], [-2.55, 0.9, 15.6], [-2.55, 7.21, 16.85], [-1.28, 2.7, 16.87], [-1.27, 1.79, 18.19], [-2.55, 0.91, 18.17], [-2.55, 7.03, 19.2], [-1.28, 2.75, 19.41], [-2.55, 7.03, 6.9], [-1.28, 6.38, 6.68], [-1.28, 5.41, 7.9], [-2.55, 4.53, 7.92], [-2.55, 3.61, 9.25], [-1.28, 6.32, 9.23], [-1.28, 5.42, 10.5], [-2.55, 4.51, 10.5], [-2.55, 7.22, 11.77], [-1.28, 6.32, 11.77], [-1.28, 5.42, 13.05], [-2.55, 4.51, 13.05], [-2.55, 3.61, 14.33], [-1.28, 6.32, 14.33], [-1.28, 5.42, 15.6], [-2.55, 4.51, 15.6], [-2.56, 3.61, 16.86], [-1.28, 6.31, 16.87], [-1.27, 5.4, 18.19], [-2.55, 4.53, 18.19], [-2.55, 3.4, 19.2], [-1.27, 6.38, 19.43], [-0.0, 3.42, 6.9], [-8.94, 2.76, 6.68], [-8.94, 1.8, 7.9], [-0.0, 0.92, 7.92], [-10.21, 7.22, 9.25], [-8.94, 2.71, 9.23], [-8.94, 1.81, 10.5], [-10.21, 0.9, 10.5], [0.0, 3.61, 11.77], [-8.94, 2.71, 11.77], [-8.94, 1.81, 13.05], [-10.21, 0.9, 13.05], [-10.21, 0.0, 14.33], [-8.94, 2.71, 14.33], [-8.94, 1.81, 15.6], [0.0, 0.9, 15.6], [-10.21, 7.21, 16.85], [-8.94, 2.71, 16.87], [-8.93, 1.81, 18.19], [-0.0, 0.92, 18.16], [-10.2, 7.03, 19.18], [-8.95, 2.73, 19.38], [-0.0, 7.03, 6.9], [-8.94, 6.38, 6.68], [-8.94, 5.41, 7.9], [-0.0, 4.53, 7.92], [-10.21, 3.61, 9.25], [-8.94, 6.32, 9.23], [-8.94, 5.42, 10.5], [-10.21, 4.51, 10.5], [0.0, 7.22, 11.77], [-8.94, 6.32, 11.77], [-8.94, 5.42, 13.05], [-10.21, 4.51, 13.05], [-10.21, 3.61, 14.33], [-8.94, 6.32, 14.33], [-8.94, 5.42, 15.6], [0.0, 4.51, 15.6], [-10.21, 3.61, 16.86], [-8.94, 6.31, 16.87], [-8.92, 5.41, 18.2], [-10.21, 4.53, 18.19], [-10.2, 3.4, 19.2], [-8.94, 6.38, 19.39], [-2.57, 4.56, 41.32], [-2.57, 0.7, 41.31], [-0.27, 2.62, 39.62], [-4.85, 2.63, 39.61], [-2.56, 6.24, 39.7], [-4.9, 6.24, 39.7], [-0.22, 6.24, 39.71], [-2.56, 0.67, 38.04], [-2.55, 4.58, 38.04], [-7.66, 0.99, 38.01], [-7.67, 4.28, 38.0], [-5.13, 6.24, 36.31], [-10.2, 6.24, 36.31], [-7.66, 2.63, 36.34], [-10.0, 2.62, 36.32], [-5.32, 2.63, 36.31], [-7.67, 4.3, 34.69], [-7.66, 0.96, 34.7], [-2.55, 4.57, 34.55], [-2.57, 0.7, 34.54], [-0.03, 2.63, 32.92], [-5.09, 2.63, 32.91], [-2.56, 6.24, 32.91], [-4.9, 6.24, 32.91], [-0.22, 6.23, 32.92], [-2.56, 0.69, 31.28], [-2.55, 4.57, 31.28], [-7.66, 0.96, 31.14], [-7.67, 4.31, 31.13], [-5.13, 6.24, 29.5], [-10.2, 6.24, 29.5], [-7.66, 2.63, 29.5], [-10.01, 2.63, 29.5], [-5.32, 2.62, 29.5], [-7.67, 4.3, 27.87], [-7.66, 0.96, 27.87], [-2.55, 4.57, 27.72], [-2.57, 0.7, 27.72], [-0.06, 2.64, 26.16], [-5.06, 2.64, 26.16], [-2.55, 6.24, 26.07], [-4.89, 6.23, 26.08], [-0.21, 6.25, 26.08], [-2.56, 0.68, 24.4], [-2.55, 4.58, 24.41], [-7.66, 1.06, 24.49], [-7.66, 4.38, 24.32], [-5.08, 6.22, 22.72], [-0.04, 6.23, 22.73], [-7.66, 2.64, 22.78], [-10.01, 2.64, 22.76], [-5.31, 2.64, 22.76], [-7.66, 4.39, 21.2], [-7.66, 0.72, 21.39]], "relaxed_positions_A": [[-7.66, 3.42, 6.9], [-6.38, 2.76, 6.68], [-6.38, 1.8, 7.9], [-7.66, 0.92, 7.92], [-7.66, 7.22, 9.25], [-6.38, 2.71, 9.23], [-6.38, 1.81, 10.5], [-7.66, 0.9, 10.5], [-7.66, 3.61, 11.77], [-6.38, 2.71, 11.77], [-6.38, 1.81, 13.05], [-7.66, 0.9, 13.05], [-7.66, 0.0, 14.33], [-6.38, 2.71, 14.33], [-6.38, 1.81, 15.6], [-7.66, 0.9, 15.6], [-7.66, 7.22, 16.87], [-6.38, 2.71, 16.87], [-6.38, 1.8, 18.2], [-7.66, 0.92, 18.17], [-7.66, 7.09, 19.25], [-6.37, 2.73, 19.4], [-7.66, 7.03, 6.9], [-6.38, 6.38, 6.68], [-6.38, 5.41, 7.9], [-7.66, 4.53, 7.92], [-7.66, 3.61, 9.25], [-6.38, 6.32, 9.23], [-6.38, 5.42, 10.5], [-7.66, 4.51, 10.5], [-7.66, 7.22, 11.77], [-6.38, 6.32, 11.77], [-6.38, 5.42, 13.05], [-7.66, 4.51, 13.05], [-7.66, 3.61, 14.33], [-6.38, 6.32, 14.33], [-6.38, 5.42, 15.6], [-7.66, 4.51, 15.6], [-7.66, 3.61, 16.88], [-6.39, 6.31, 16.88], [-6.39, 5.4, 18.21], [-7.66, 4.53, 18.2], [-7.66, 3.46, 19.35], [-6.38, 6.38, 19.42], [-5.11, 3.42, 6.9], [-3.83, 2.76, 6.68], [-3.83, 1.8, 7.9], [-5.11, 0.92, 7.92], [-5.11, 7.22, 9.25], [-3.83, 2.71, 9.23], [-3.83, 1.81, 10.5], [-5.11, 0.9, 10.5], [-5.11, 3.61, 11.77], [-3.83, 2.71, 11.77], [-3.83, 1.81, 13.05], [-5.11, 0.9, 13.05], [-5.11, 0.0, 14.33], [-3.83, 2.71, 14.33], [-3.83, 1.81, 15.6], [-5.11, 0.9, 15.6], [-5.11, 7.21, 16.86], [-3.82, 2.71, 16.87], [-3.83, 1.79, 18.2], [-5.1, 0.91, 18.17], [-5.11, 7.04, 19.2], [-3.82, 2.75, 19.42], [-5.11, 7.03, 6.9], [-3.83, 6.38, 6.68], [-3.83, 5.41, 7.9], [-5.11, 4.53, 7.92], [-5.11, 3.61, 9.25], [-3.83, 6.32, 9.23], [-3.83, 5.42, 10.5], [-5.11, 4.51, 10.5], [-5.11, 7.22, 11.77], [-3.83, 6.32, 11.77], [-3.83, 5.42, 13.05], [-5.11, 4.51, 13.05], [-5.11, 3.61, 14.33], [-3.83, 6.32, 14.33], [-3.83, 5.42, 15.6], [-5.11, 4.51, 15.6], [-5.1, 3.6, 16.86], [-3.83, 6.31, 16.88], [-3.83, 5.41, 18.21], [-5.1, 4.53, 18.19], [-5.11, 3.41, 19.21], [-3.83, 6.39, 19.45], [-2.55, 3.42, 6.9], [-1.28, 2.76, 6.68], [-1.28, 1.8, 7.9], [-2.55, 0.92, 7.92], [-2.55, 7.22, 9.25], [-1.28, 2.71, 9.23], [-1.28, 1.81, 10.5], [-2.55, 0.9, 10.5], [-2.55, 3.61, 11.77], [-1.28, 2.71, 11.77], [-1.28, 1.81, 13.05], [-2.55, 0.9, 13.05], [-2.55, 0.0, 14.33], [-1.28, 2.71, 14.33], [-1.28, 1.81, 15.6], [-2.55, 0.9, 15.6], [-2.56, 7.21, 16.86], [-1.27, 2.7, 16.87], [-1.27, 1.79, 18.2], [-2.55, 0.91, 18.18], [-2.55, 7.04, 19.21], [-1.28, 2.75, 19.42], [-2.55, 7.03, 6.9], [-1.28, 6.38, 6.68], [-1.28, 5.41, 7.9], [-2.55, 4.53, 7.92], [-2.55, 3.61, 9.25], [-1.28, 6.32, 9.23], [-1.28, 5.42, 10.5], [-2.55, 4.51, 10.5], [-2.55, 7.22, 11.77], [-1.28, 6.32, 11.77], [-1.28, 5.42, 13.05], [-2.55, 4.51, 13.05], [-2.55, 3.61, 14.33], [-1.28, 6.32, 14.33], [-1.28, 5.42, 15.6], [-2.55, 4.51, 15.6], [-2.54, 3.6, 16.86], [-1.28, 6.32, 16.88], [-1.27, 5.4, 18.21], [-2.55, 4.53, 18.19], [-2.55, 3.41, 19.2], [-1.27, 6.39, 19.45], [-0.0, 3.42, 6.9], [-8.94, 2.76, 6.68], [-8.94, 1.8, 7.9], [-0.0, 0.92, 7.92], [-10.21, 7.22, 9.25], [-8.94, 2.71, 9.23], [-8.94, 1.81, 10.5], [-10.21, 0.9, 10.5], [0.0, 3.61, 11.77], [-8.94, 2.71, 11.77], [-8.94, 1.81, 13.05], [-10.21, 0.9, 13.05], [-10.21, 0.0, 14.33], [-8.94, 2.71, 14.33], [-8.94, 1.81, 15.6], [0.0, 0.9, 15.6], [-10.21, 7.21, 16.86], [-8.93, 2.71, 16.87], [-8.93, 1.8, 18.2], [-0.0, 0.91, 18.17], [-10.21, 7.04, 19.19], [-8.95, 2.73, 19.4], [-0.0, 7.03, 6.9], [-8.94, 6.38, 6.68], [-8.94, 5.41, 7.9], [-0.0, 4.53, 7.92], [-10.21, 3.61, 9.25], [-8.94, 6.32, 9.23], [-8.94, 5.42, 10.5], [-10.21, 4.51, 10.5], [0.0, 7.22, 11.77], [-8.94, 6.32, 11.77], [-8.94, 5.42, 13.05], [-10.21, 4.51, 13.05], [-10.21, 3.61, 14.33], [-8.94, 6.32, 14.33], [-8.94, 5.42, 15.6], [0.0, 4.51, 15.6], [-10.21, 3.6, 16.86], [-8.93, 6.31, 16.88], [-8.93, 5.4, 18.21], [-10.21, 4.53, 18.19], [-10.2, 3.41, 19.21], [-8.94, 6.38, 19.42], [-2.57, 4.59, 41.39], [-2.56, 0.73, 41.39], [-0.26, 2.65, 39.7], [-4.85, 2.66, 39.68], [-2.56, 6.27, 39.78], [-4.9, 6.26, 39.77], [-0.22, 6.27, 39.79], [-2.55, 0.7, 38.11], [-2.55, 4.61, 38.12], [-7.65, 1.02, 38.08], [-7.66, 4.31, 38.07], [-5.13, 6.26, 36.38], [-10.2, 6.27, 36.39], [-7.66, 2.66, 36.41], [-9.99, 2.65, 36.39], [-5.32, 2.66, 36.39], [-7.66, 4.33, 34.77], [-7.65, 0.99, 34.77], [-2.55, 4.6, 34.62], [-2.56, 0.73, 34.62], [-0.02, 2.66, 32.99], [-5.09, 2.66, 32.99], [-2.55, 6.27, 32.99], [-4.89, 6.27, 32.99], [-0.21, 6.26, 32.99], [-2.55, 0.72, 31.35], [-2.55, 4.6, 31.36], [-7.65, 0.99, 31.21], [-7.67, 4.34, 31.2], [-5.13, 6.27, 29.58], [-10.2, 6.27, 29.58], [-7.66, 2.66, 29.58], [-10.0, 2.66, 29.58], [-5.32, 2.65, 29.58], [-7.66, 4.33, 27.94], [-7.65, 0.99, 27.95], [-2.55, 4.6, 27.8], [-2.56, 0.73, 27.79], [-0.05, 2.69, 26.2], [-5.06, 2.69, 26.2], [-2.55, 6.27, 26.15], [-4.89, 6.27, 26.15], [-0.22, 6.28, 26.15], [-2.56, 0.69, 24.49], [-2.55, 4.61, 24.5], [-7.66, 1.14, 24.65], [-7.66, 4.46, 24.44], [-5.14, 6.22, 22.74], [0.03, 6.23, 22.74], [-7.66, 2.69, 22.91], [-10.0, 2.69, 22.89], [-5.32, 2.7, 22.89], [-7.66, 4.42, 21.32], [-7.66, 0.78, 21.58]], "largest_force_eV_per_A": 0.2}, "notes_on_the_results": {"warnings": ["Rb₂PtCl₆'s bare levels, and so the dipole, are those of its partly filled plane, and may be far from a real surface's. So may the line-up, where the crystals hardly bond."]}, "run_times": ["structure search with the learned potential PET-MAD and D3 (230 atoms): 837 s on 16 vCPUs (AMD EPYC).", "r²SCAN+rVV10 potentials and edges of a bulk crystal in our DFT code, 2 runs (2 to 9 atoms): 5 to 17 s each on 16 vCPUs (AMD EPYC, Intel Xeon).", "HSE06 band edges of a bulk crystal in our DFT code, 2 runs (2 to 9 atoms): 6 to 9 s each on 16 vCPUs (AMD EPYC).", "r²SCAN+rVV10 relaxation of a slab in our DFT code, 3 runs (54 to 230 atoms): 86 to 1,057 s each on 16 vCPUs (AMD EPYC, Intel Xeon).", "r²SCAN+rVV10 single point of a slab in our DFT code, 3 runs (54 to 230 atoms): 31 to 397 s each on 16 vCPUs (AMD EPYC, Intel Xeon)."]}